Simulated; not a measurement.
{"property": "local vibrational modes of a defect", "host": "zinc-blende InP", "formula": "InP", "defect": "an interstitial H paired with an interstitial H", "symbol": "H_i–H_i", "charge": "0", "space_group_of_the_host": "F-43m", "series": ["Local modes of an interstitial H paired with another defect, in zinc-blende InP", "Local modes of H_i–H_i in zinc-blende InP, by charge", "Local modes of H_i–H_i(0) across hosts"], "method": "Every value is calculated by DFT, and not measured, in the plane-wave PAW program VASP 6.6.1, and is in the meta-GGA r²SCAN unless it's under another method's name. The cell has 64 sites, on the lattice of r²SCAN in our DFT code, with a shifted 2×2×2 k-mesh, a cutoff of 500 eV and the PAW files H_GW, In_d and P_GW. Each run began with a rough one in PBEsol. The form and spin that it starts from were the lowest at this charge in HSE06, in a search of many sites, shapes and spins in our DFT code, on an earlier build, in which this charge is stable for some Fermi levels. That leaves out states whose carrier spreads into the host's bands. Such a search misses a lower form in about 4% of cases. r²SCAN relaxed that start, and moved each light atom (H#2 and H#1) by ±0.02 Å along three axes. The other force constants began as the perfect supercell's in r²SCAN, with guessed springs for new bonds. Those that a local mode needs were then calculated, by further moves along it, until at least 95% of it lay along calculated moves. That analysis is by our own code. To compare methods, r²SCAN, the screened hybrid HSE06 and the GGAs PBEsol and RPBE were each set to relax the defect in a cell of 64 sites with one k-point, and to move it there along the highest of those modes, up to three (only the highest of a degenerate set), allowing for a small change in their shape. All keep that one lattice. Each method's own would change its values. A stretch's anharmonic levels solve Schrödinger's equation on r²SCAN's curve along that mode alone. That leaves out its coupling to bends, rotation and the neighbours' own motion, which matters most for H between two atoms or in a strong hydrogen bond. There is no dispersion term, spin–orbit coupling, temperature or zero-point expansion of the lattice.", "lab_check": "For modes of H, r²SCAN passed a check against 43 measured lines, mostly stretches, in Si, Ge, III–V and II–VI compounds and oxides. Taking the anharmonic fundamental where one is given, it was 3.3% off on average and 12% at worst, and its changes between defects in one host were 15% off, with the right sign in all 61 that were over 3%. Ten of those stretches have only a harmonic value, which was 5% too high on average. With the same anharmonic shifts, HSE06 was about 4% off (mostly too high), PBEsol 6% (mostly too low) and RPBE 3%. Over both H and heavier atoms, 45 isotope shifts were 4.6% off. Most of the measured lines were read in abstracts, reviews and tables, and no mode in a gap of the host's bands was among them.", "known_error": "No larger cell was tried in this host. In silicon, a cell of this size with this k-mesh mostly gave wavenumbers up to 3% lower than one of 216 sites, and another structure for H beside Pt or Ag. Harder PAW files at 950 eV changed 115 defects' modes by 0.5% on average and 7% at most. Moving every atom changed three defects' by at most 0.2%. A mode near a band's edge can count as local in one cell and not in another, and one can be missed if it's weakly localised, above all in a gap, or if it lies mostly on a displaced neighbour. Under 1,000 cm⁻¹ HSE06's values, which come from its forces, are now and then rough. ", "definitions": "A local mode here lies outside the perfect crystal's phonon bands (over 1% above their top, or in a gap and 2.5% clear of them), and has at least 30% of its kinetic energy on the light atoms and their neighbours. The defect's other atoms may have modes of their own, which are given apart, and only where they were calculated and lie over 2% above the bands. The point group is that of the atoms within about 3 Å of the defect, to 0.05 Å. Modes that it makes degenerate are given as one, at their mean, since the cell's shape and its k-points can split them, and can lower the point group too. Wavenumbers are harmonic unless they're called anharmonic, and are for each element's commonest isotope. Whether a mode shows in infrared absorption or Raman scattering isn't calculated. A light atom's force constants and own wavenumbers are with every other atom held, along its three principal axes, and aren't lines of a spectrum. Its quartiles are those of the wavenumbers among which its kinetic energy along that axis is shared once all atoms move. Inside the host's bands these are rough, since they rest mostly on the perfect crystal's force constants, and are no sharp lines. A small v is a vacancy.", "notes": ["In the run with a net spin of 2 μB the energy stopped changing before the density was self-consistent, so that energy is rough.", "It may have further local modes, whose calculation didn't settle."], "structure_in_r²SCAN": {"shape": "One H lies between the sites, with 1 H at 0.75 Å, 4 In at 2.42 to 2.87 Å and 1 P at 2.57 Å. One H lies between the sites, with 1 H at 0.75 Å, 4 In at 2.42 to 2.85 Å and 1 P at 2.57 Å. Those two atoms are 0.75 Å apart.", "point_group": "D2d", "atoms_Å": {"H#1": "0.000 0.000 0.000", "H#2": "-0.747 -0.031 0.018"}, "largest_force_left_eV/Å": 0.005}, "electrons_in_r²SCAN": {"net_spin_μB": 0, "least_gap_within_one_spin_at_the_k_point_eV": 2.06, "energies_of_other_net_spins_above_it_unrelaxed_with_64_sites_and_one_k_point_eV": {"2 μB": 2.01}}, "top_of_the_host's_phonon_bands_in_r²SCAN": "341 cm⁻¹, from the force constants of a perfect cell of 216 sites. Those lack the long-range field of the longest longitudinal optical waves, which may lie higher, or in a gap. Without that field a gap among the optical bands can also close, and a mode in it then isn't listed.", "local_modes": [{"r²SCAN_wavenumber_cm⁻¹": 4163, "degeneracy": 1, "lies": "1120% above the host's phonon bands", "motion": "It mainly stretches H#1–H#2.", "shares_of_its_kinetic_energy": {"H#1": 0.5, "H#2": 0.5}, "moves_for_a_longest_of_1": {"H#1": "1.00 0.04 -0.02", "H#2": "-1.00 -0.04 0.02"}, "changes_of_bonds_with_those_moves": {"H#1–H#2": 2.0}, "direction_of_H#2's_move": "3° from a ⟨100⟩ direction", "isotopes_in_r²SCAN": [{"change": "D in place of H at H#2 and H#1", "wavenumber_cm⁻¹": 2945, "shift_cm⁻¹": -1218.2, "ratio_of_H's_to_D's": 1.414}], "anharmonic_in_r²SCAN": {"fundamental_cm⁻¹": 3871, "change_from_the_harmonic_%": -7.0, "first_overtone_cm⁻¹": 7437, "fundamental_with_D_cm⁻¹": 2800, "ratio_of_H's_to_D's": 1.382, "change_in_H#1–H#2_in_Å_and_energy_in_eV": ["-0.323 4.222", "-0.161 0.627", "0.000 0.000", "0.161 0.296", "0.323 0.862", "0.484 1.441", "0.645 1.945"]}, "by_method_with_64_sites_and_one_k_point_cm⁻¹": {"r²SCAN": 4183, "HSE06": 4166, "PBEsol": 3865, "RPBE": 4096}, "methods'_range_as_%_of_their_mean": 7.8}, {"r²SCAN_wavenumber_cm⁻¹": 706, "degeneracy": 2, "split_in_this_cell_into_cm⁻¹": [707, 704], "lies": "107% above the host's phonon bands", "motion": "The H₂ molecule mainly rattles as a whole.", "shares_of_its_kinetic_energy": {"H#1": 0.5, "H#2": 0.49}, "isotopes_in_r²SCAN": [{"change": "D in place of H at H#2 and H#1", "wavenumber_cm⁻¹": 503, "shift_cm⁻¹": -203.1, "ratio_of_H's_to_D's": 1.404}], "by_method_with_64_sites_and_one_k_point_cm⁻¹": {"r²SCAN": 697, "HSE06": 704, "PBEsol": 669, "RPBE": 686}, "methods'_range_as_%_of_their_mean": 5.1}, {"r²SCAN_wavenumber_cm⁻¹": 545, "degeneracy": 1, "lies": "60% above the host's phonon bands", "motion": "The H₂ molecule mainly rattles as a whole.", "shares_of_its_kinetic_energy": {"H#1": 0.48, "H#2": 0.48}, "moves_for_a_longest_of_1": {"H#1": "1.00 -0.03 0.02", "H#2": "1.00 -0.02 0.00"}, "direction_of_H#1's_move": "2° from a ⟨100⟩ direction", "isotopes_in_r²SCAN": [{"change": "D in place of H at H#2 and H#1", "wavenumber_cm⁻¹": 396, "shift_cm⁻¹": -149.6, "ratio_of_H's_to_D's": 1.378}], "by_method_with_64_sites_and_one_k_point_cm⁻¹": {"r²SCAN": 550, "HSE06": 552, "PBEsol": 526, "RPBE": 543}, "methods'_range_as_%_of_their_mean": 4.9}], "light_atoms_in_r²SCAN": [{"atom": "H#2", "neighbours_Å": {"H#1": 0.748}, "principal_axes": [{"axis": "-1.00 -0.04 0.03", "force_constant_eV/Å²": 32.7, "own_wavenumber_cm⁻¹": 2968}, {"axis": "-0.05 0.71 -0.71", "force_constant_eV/Å²": 1.63, "own_wavenumber_cm⁻¹": 664}, {"axis": "-0.01 0.71 0.71", "force_constant_eV/Å²": 0.37, "own_wavenumber_cm⁻¹": 314}], "harmonic_zero_point_energy_saved_by_D_meV": 57}, {"atom": "H#1", "neighbours_Å": {"H#2": 0.748}, "principal_axes": [{"axis": "-1.00 -0.04 0.02", "force_constant_eV/Å²": 32.6, "own_wavenumber_cm⁻¹": 2968}, {"axis": "-0.01 0.71 0.70", "force_constant_eV/Å²": 1.63, "own_wavenumber_cm⁻¹": 663}, {"axis": "-0.05 0.70 -0.71", "force_constant_eV/Å²": 0.37, "own_wavenumber_cm⁻¹": 317}], "harmonic_zero_point_energy_saved_by_D_meV": 57}], "bonds_by_method_with_64_sites_and_one_k_point_Å": {"H#1–H#2": {"r²SCAN": 0.748, "HSE06": 0.752, "PBEsol": 0.777, "RPBE": 0.753}}, "host_crystal": {"primitive_cell_Å": ["2.9534 -2.9534 0.0000", "-2.9534 0.0000 -2.9533", "2.9534 2.9534 0.0000"], "supercell_matrices": {"64 sites": [[-2, -4, -2], [-2, 0, 2], [-2, 0, -2]]}}, "run_times": ["r²SCAN relaxation, force constants and local modes, in VASP, in the small cell, on a 2×2×2 k-mesh (66 atoms): 7,260 s on 32 vCPUs (AMD EPYC).", "r²SCAN relaxation and displacements, in VASP, in the small cell (66 atoms): 1,092 s on 16 vCPUs (Intel Xeon).", "HSE06 relaxation and displacements, in VASP, in the small cell (66 atoms): 2,035 s on 32 vCPUs (AMD EPYC).", "PBEsol relaxation and displacements, in VASP, in the small cell (66 atoms): 423 s on 16 vCPUs (Intel Xeon).", "RPBE relaxation and displacements, in VASP, in the small cell (66 atoms): 488 s on 16 vCPUs (AMD EPYC).", "r²SCAN single point at another spin, in VASP, in the small cell (66 atoms): 160 s on 16 vCPUs (Intel Xeon)."]}